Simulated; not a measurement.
{"formula": "LaY7O12", "space_group": "I2_12_12_1", "property": "infrared spectrum", "method": {"name": "r²SCAN, from the harmonic vibrations at Γ and the Born charges", "program": "dft", "known_error": "In our tests of r²SCAN on 200 measured infrared and Raman lines of 41 crystals, half of the frequencies were within 1.6% and nine in ten within 7%, soft ones worst, but no intensity was compared with a measurement."}, "notes": ["By symmetry, the optical modes are 27A, seen in Raman spectra alone; and 30B1 + 30B2 + 30B3, seen in both Raman and infrared spectra.", "Only a few kinds of bond are examined in naming a mode's motion, so it may also stretch others.", "The lines are at their harmonic, transverse frequencies. Stability away from Γ wasn't calculated. Intensities are areas, averaged over directions and for a mole of the formula as it's written. A relative one has the largest as 100, and is null where symmetry forbids the line. Brackets give the direction of the field that is absorbed. Only the main shares of the kinetic energy are given.", "The remaining notes are on the crystal's structure and ground state.", "The gap in r²SCAN is typically 20 to 30% too narrow, by our tests."], "caution": "Some of these results are doubtful; see the notes after them.", "structure": {"cell": {"a": 10.697, "b": 10.707, "c": 10.721}, "sites": [["La", "4c", 0, 0.25, 0.2214], ["Y", "4a", 0.2852, 0, 0.25], ["Y", "4a", 0.7786, 0, 0.25], ["Y", "4b", 0.25, 0.214, 0], ["Y", "4b", 0.25, 0.7178, 0], ["Y", "4c", 0, 0.25, 0.7172], ["Y", "8d", 0.0025, 0.4989, 0.9955], ["O", "8d", 0.0977, 0.141, 0.869], ["O", "8d", 0.104, 0.3658, 0.3765], ["O", "8d", 0.1289, 0.4001, 0.6432], ["O", "8d", 0.1335, 0.0897, 0.134], ["O", "8d", 0.1394, 0.1305, 0.5988], ["O", "8d", 0.146, 0.3711, 0.0971]], "relaxed_in": "r²SCAN", "starting_structure": "a guess, made by putting other elements into another crystal's structure, and relaxing or resizing it with learned potentials"}, "values": {"infrared_active_lines": 90, "strongest_line_cm-1": 350, "its_intensity_km_per_mol": 2551, "total_intensity_km_per_mol": 17037, "highest_polar_longitudinal_frequency_cm-1": 612, "lines": [{"frequency_cm-1": 92, "symmetry": "B3 (∥ a)", "relative_intensity": 0, "raman_active": true, "kinetic_energy": "La 65%, Y 27%"}, {"frequency_cm-1": 106, "symmetry": "A", "relative_intensity": null, "raman_active": true, "kinetic_energy": "Y 62%, La 31%"}, {"frequency_cm-1": 112, "symmetry": "B2 (∥ b)", "relative_intensity": 0, "raman_active": true, "kinetic_energy": "Y 49%, La 43%"}, {"frequency_cm-1": 117, "symmetry": "B1 (∥ c)", "relative_intensity": 0, "raman_active": true, "kinetic_energy": "Y 51%, La 42%"}, {"frequency_cm-1": 117, "symmetry": "B2 (∥ b)", "relative_intensity": 0, "raman_active": true, "kinetic_energy": "Y 76%, La 17%"}, {"frequency_cm-1": 119, "symmetry": "B3 (∥ a)", "relative_intensity": 0, "raman_active": true, "kinetic_energy": "Y 58%, La 34%"}, {"frequency_cm-1": 119, "symmetry": "A", "relative_intensity": null, "raman_active": true, "kinetic_energy": "Y 77%, La 16%"}, {"frequency_cm-1": 120, "symmetry": "B1 (∥ c)", "relative_intensity": 0, "raman_active": true, "kinetic_energy": "Y 87%"}, {"frequency_cm-1": 127, "symmetry": "A", "relative_intensity": null, "raman_active": true, "kinetic_energy": "Y 91%"}, {"frequency_cm-1": 128, "symmetry": "B2 (∥ b)", "relative_intensity": 0, "raman_active": true, "kinetic_energy": "Y 80%"}, {"frequency_cm-1": 130, "symmetry": "B3 (∥ a)", "relative_intensity": 0, "raman_active": true, "kinetic_energy": "Y 84%"}, {"frequency_cm-1": 131, "symmetry": "B1 (∥ c)", "relative_intensity": 0, "raman_active": true, "kinetic_energy": "Y 88%"}, {"frequency_cm-1": 139, "symmetry": "B2 (∥ b)", "relative_intensity": 0, "raman_active": true, "kinetic_energy": "Y 52%, La 42%"}, {"frequency_cm-1": 149, "symmetry": "A", "relative_intensity": null, "raman_active": true, "kinetic_energy": "Y 73%, La 18%"}, {"frequency_cm-1": 150, "symmetry": "B3 (∥ a)", "relative_intensity": 0, "raman_active": true, "kinetic_energy": "Y 93%"}, {"frequency_cm-1": 150, "symmetry": "B1 (∥ c)", "relative_intensity": 0, "raman_active": true, "kinetic_energy": "Y 94%"}, {"frequency_cm-1": 156, "symmetry": "B2 (∥ b)", "relative_intensity": 0, "raman_active": true, "kinetic_energy": "Y 71%, La 23%"}, {"frequency_cm-1": 160, "symmetry": "B3 (∥ a)", "relative_intensity": 0, "raman_active": true, "kinetic_energy": "Y 84%"}, {"frequency_cm-1": 163, "symmetry": "B2 (∥ b)", "relative_intensity": 0, "raman_active": true, "kinetic_energy": "Y 85%"}, {"frequency_cm-1": 164, "symmetry": "B1 (∥ c)", "relative_intensity": 0, "raman_active": true, "kinetic_energy": "Y 80%"}, {"frequency_cm-1": 168, "symmetry": "B1 (∥ c)", "relative_intensity": 0, "raman_active": true, "kinetic_energy": "Y 93%"}, {"frequency_cm-1": 175, "symmetry": "B1 (∥ c)", "relative_intensity": 0, "raman_active": true, "kinetic_energy": "Y 93%"}, {"frequency_cm-1": 176, "symmetry": "B3 (∥ a)", "relative_intensity": 0, "raman_active": true, "kinetic_energy": "Y 96%"}, {"frequency_cm-1": 177, "symmetry": "B2 (∥ b)", "relative_intensity": 0, "raman_active": true, "kinetic_energy": "Y 94%"}, {"frequency_cm-1": 178, "symmetry": "A", "relative_intensity": null, "raman_active": true, "kinetic_energy": "Y 73%, La 17%"}, {"frequency_cm-1": 178, "symmetry": "B3 (∥ a)", "relative_intensity": 0, "raman_active": true, "kinetic_energy": "Y 91%"}, {"frequency_cm-1": 187, "symmetry": "B2 (∥ b)", "relative_intensity": 0, "raman_active": true, "kinetic_energy": "Y 89%"}, {"frequency_cm-1": 188, "symmetry": "B1 (∥ c)", "relative_intensity": 0, "raman_active": true, "kinetic_energy": "Y 91%"}, {"frequency_cm-1": 190, "symmetry": "A", "relative_intensity": null, "raman_active": true, "kinetic_energy": "Y 87%"}, {"frequency_cm-1": 194, "symmetry": "B3 (∥ a)", "relative_intensity": 0, "raman_active": true, "kinetic_energy": "Y 85%"}, {"frequency_cm-1": 216, "symmetry": "B3 (∥ a)", "relative_intensity": 0, "raman_active": true, "kinetic_energy": "Y 62%, La 29%"}, {"frequency_cm-1": 217, "symmetry": "A", "relative_intensity": null, "raman_active": true, "kinetic_energy": "Y 82%"}, {"frequency_cm-1": 220, "symmetry": "B2 (∥ b)", "relative_intensity": 3, "raman_active": true, "kinetic_energy": "Y 84%, O 16%"}, {"frequency_cm-1": 221, "symmetry": "B1 (∥ c)", "relative_intensity": 3, "raman_active": true, "kinetic_energy": "Y 75%"}, {"frequency_cm-1": 226, "symmetry": "B3 (∥ a)", "relative_intensity": 3, "raman_active": true, "kinetic_energy": "Y 75%"}, {"frequency_cm-1": 227, "symmetry": "B2 (∥ b)", "relative_intensity": 1, "raman_active": true, "kinetic_energy": "Y 75%, O 18%"}, {"frequency_cm-1": 229, "symmetry": "B2 (∥ b)", "relative_intensity": 0, "raman_active": true, "kinetic_energy": "Y 80%"}, {"frequency_cm-1": 230, "symmetry": "A", "relative_intensity": null, "raman_active": true, "kinetic_energy": "Y 87%"}, {"frequency_cm-1": 234, "symmetry": "A", "relative_intensity": null, "raman_active": true, "kinetic_energy": "Y 88%"}, {"frequency_cm-1": 234, "symmetry": "B1 (∥ c)", "relative_intensity": 0, "raman_active": true, "kinetic_energy": "Y 85%"}, {"frequency_cm-1": 235, "symmetry": "B3 (∥ a)", "relative_intensity": 0, "raman_active": true, "kinetic_energy": "Y 83%, O 16%"}, {"frequency_cm-1": 241, "symmetry": "B1 (∥ c)", "relative_intensity": 0, "raman_active": true, "kinetic_energy": "Y 88%"}, {"frequency_cm-1": 274, "symmetry": "B1 (∥ c)", "relative_intensity": 74, "raman_active": true, "kinetic_energy": "O 79%, Y 21%", "motion": "stretches Y–O"}, {"frequency_cm-1": 276, "symmetry": "B2 (∥ b)", "relative_intensity": 34, "raman_active": true, "kinetic_energy": "O 85%", "motion": "stretches Y–O"}, {"frequency_cm-1": 281, "symmetry": "B3 (∥ a)", "relative_intensity": 18, "raman_active": true, "kinetic_energy": "O 66%, Y 31%"}, {"frequency_cm-1": 282, "symmetry": "B1 (∥ c)", "relative_intensity": 0, "raman_active": true, "kinetic_energy": "Y 71%, O 25%"}, {"frequency_cm-1": 285, "symmetry": "B2 (∥ b)", "relative_intensity": 3, "raman_active": true, "kinetic_energy": "Y 81%"}, {"frequency_cm-1": 288, "symmetry": "B3 (∥ a)", "relative_intensity": 25, "raman_active": true, "kinetic_energy": "Y 64%, O 29%"}, {"frequency_cm-1": 294, "symmetry": "A", "relative_intensity": null, "raman_active": true, "kinetic_energy": "O 93%", "motion": "stretches Y–O"}, {"frequency_cm-1": 296, "symmetry": "B2 (∥ b)", "relative_intensity": 41, "raman_active": true, "kinetic_energy": "O 79%, Y 21%", "motion": "stretches Y–O"}, {"frequency_cm-1": 299, "symmetry": "B3 (∥ a)", "relative_intensity": 52, "raman_active": true, "kinetic_energy": "O 88%", "motion": "stretches Y–O"}, {"frequency_cm-1": 301, "symmetry": "B2 (∥ b)", "relative_intensity": 19, "raman_active": true, "kinetic_energy": "O 92%", "motion": "stretches Y–O"}, {"frequency_cm-1": 302, "symmetry": "B3 (∥ a)", "relative_intensity": 15, "raman_active": true, "kinetic_energy": "O 80%, Y 20%", "motion": "stretches Y–O"}, {"frequency_cm-1": 302, "symmetry": "B1 (∥ c)", "relative_intensity": 8, "raman_active": true, "kinetic_energy": "O 76%, Y 23%", "motion": "stretches Y–O"}, {"frequency_cm-1": 306, "symmetry": "B1 (∥ c)", "relative_intensity": 0, "raman_active": true, "kinetic_energy": "O 91%", "motion": "stretches Y–O"}, {"frequency_cm-1": 308, "symmetry": "A", "relative_intensity": null, "raman_active": true, "kinetic_energy": "O 96%", "motion": "stretches Y–O"}, {"frequency_cm-1": 314, "symmetry": "B2 (∥ b)", "relative_intensity": 0, "raman_active": true, "kinetic_energy": "O 95%", "motion": "stretches Y–O"}, {"frequency_cm-1": 314, "symmetry": "B1 (∥ c)", "relative_intensity": 17, "raman_active": true, "kinetic_energy": "O 85%, Y 15%", "motion": "stretches Y–O"}, {"frequency_cm-1": 314, "symmetry": "B3 (∥ a)", "relative_intensity": 2, "raman_active": true, "kinetic_energy": "O 94%", "motion": "stretches La–O and Y–O"}, {"frequency_cm-1": 315, "symmetry": "B2 (∥ b)", "relative_intensity": 7, "raman_active": true, "kinetic_energy": "O 89%"}, {"frequency_cm-1": 316, "symmetry": "B1 (∥ c)", "relative_intensity": 10, "raman_active": true, "kinetic_energy": "O 91%"}, {"frequency_cm-1": 318, "symmetry": "B3 (∥ a)", "relative_intensity": 27, "raman_active": true, "kinetic_energy": "O 90%", "motion": "stretches Y–O"}, {"frequency_cm-1": 318, "symmetry": "A", "relative_intensity": null, "raman_active": true, "kinetic_energy": "O 96%", "motion": "stretches Y–O"}, {"frequency_cm-1": 328, "symmetry": "B2 (∥ b)", "relative_intensity": 15, "raman_active": true, "kinetic_energy": "O 93%", "motion": "stretches Y–O"}, {"frequency_cm-1": 331, "symmetry": "A", "relative_intensity": null, "raman_active": true, "kinetic_energy": "O 94%", "motion": "stretches Y–O"}, {"frequency_cm-1": 335, "symmetry": "B2 (∥ b)", "relative_intensity": 0, "raman_active": true, "kinetic_energy": "O 92%"}, {"frequency_cm-1": 337, "symmetry": "B1 (∥ c)", "relative_intensity": 0, "raman_active": true, "kinetic_energy": "O 94%", "motion": "stretches Y–O"}, {"frequency_cm-1": 337, "symmetry": "B3 (∥ a)", "relative_intensity": 11, "raman_active": true, "kinetic_energy": "O 94%", "motion": "stretches Y–O"}, {"frequency_cm-1": 339, "symmetry": "B3 (∥ a)", "relative_intensity": 0, "raman_active": true, "kinetic_energy": "O 95%", "motion": "stretches Y–O"}, {"frequency_cm-1": 339, "symmetry": "A", "relative_intensity": null, "raman_active": true, "kinetic_energy": "O 95%"}, {"frequency_cm-1": 340, "symmetry": "B1 (∥ c)", "relative_intensity": 0, "raman_active": true, "kinetic_energy": "O 97%"}, {"frequency_cm-1": 342, "symmetry": "B3 (∥ a)", "relative_intensity": 38, "raman_active": true, "kinetic_energy": "O 91%", "motion": "stretches Y–O"}, {"frequency_cm-1": 349, "symmetry": "B2 (∥ b)", "relative_intensity": 80, "raman_active": true, "kinetic_energy": "O 88%", "motion": "stretches Y–O"}, {"frequency_cm-1": 350, "symmetry": "B1 (∥ c)", "relative_intensity": 100, "raman_active": true, "kinetic_energy": "O 87%", "motion": "stretches Y–O"}, {"frequency_cm-1": 351, "symmetry": "A", "relative_intensity": null, "raman_active": true, "kinetic_energy": "O 93%"}, {"frequency_cm-1": 357, "symmetry": "B1 (∥ c)", "relative_intensity": 0, "raman_active": true, "kinetic_energy": "O 92%", "motion": "stretches Y–O"}, {"frequency_cm-1": 361, "symmetry": "A", "relative_intensity": null, "raman_active": true, "kinetic_energy": "O 93%", "motion": "stretches Y–O"}, {"frequency_cm-1": 366, "symmetry": "B2 (∥ b)", "relative_intensity": 6, "raman_active": true, "kinetic_energy": "O 92%", "motion": "stretches Y–O"}, {"frequency_cm-1": 366, "symmetry": "B3 (∥ a)", "relative_intensity": 10, "raman_active": true, "kinetic_energy": "O 91%", "motion": "stretches Y–O"}, {"frequency_cm-1": 369, "symmetry": "A", "relative_intensity": null, "raman_active": true, "kinetic_energy": "O 93%", "motion": "stretches Y–O"}, {"frequency_cm-1": 374, "symmetry": "A", "relative_intensity": null, "raman_active": true, "kinetic_energy": "O 92%", "motion": "stretches Y–O"}, {"frequency_cm-1": 380, "symmetry": "B3 (∥ a)", "relative_intensity": 0, "raman_active": true, "kinetic_energy": "O 95%", "motion": "stretches Y–O"}, {"frequency_cm-1": 381, "symmetry": "B1 (∥ c)", "relative_intensity": 0, "raman_active": true, "kinetic_energy": "O 93%", "motion": "stretches Y–O"}, {"frequency_cm-1": 384, "symmetry": "B2 (∥ b)", "relative_intensity": 0, "raman_active": true, "kinetic_energy": "O 95%", "motion": "stretches Y–O"}, {"frequency_cm-1": 390, "symmetry": "A", "relative_intensity": null, "raman_active": true, "kinetic_energy": "O 93%", "motion": "stretches Y–O"}, {"frequency_cm-1": 398, "symmetry": "B3 (∥ a)", "relative_intensity": 6, "raman_active": true, "kinetic_energy": "O 97%", "motion": "stretches Y–O"}, {"frequency_cm-1": 398, "symmetry": "B1 (∥ c)", "relative_intensity": 1, "raman_active": true, "kinetic_energy": "O 97%", "motion": "stretches Y–O"}, {"frequency_cm-1": 401, "symmetry": "B2 (∥ b)", "relative_intensity": 2, "raman_active": true, "kinetic_energy": "O 97%"}, {"frequency_cm-1": 409, "symmetry": "A", "relative_intensity": null, "raman_active": true, "kinetic_energy": "O 96%", "motion": "stretches Y–O"}, {"frequency_cm-1": 419, "symmetry": "B3 (∥ a)", "relative_intensity": 0, "raman_active": true, "kinetic_energy": "O 95%", "motion": "stretches Y–O"}, {"frequency_cm-1": 420, "symmetry": "B1 (∥ c)", "relative_intensity": 0, "raman_active": true, "kinetic_energy": "O 97%", "motion": "stretches Y–O"}, {"frequency_cm-1": 422, "symmetry": "B2 (∥ b)", "relative_intensity": 0, "raman_active": true, "kinetic_energy": "O 95%", "motion": "stretches Y–O"}, {"frequency_cm-1": 427, "symmetry": "A", "relative_intensity": null, "raman_active": true, "kinetic_energy": "O 96%", "motion": "stretches Y–O"}, {"frequency_cm-1": 432, "symmetry": "B1 (∥ c)", "relative_intensity": 0, "raman_active": true, "kinetic_energy": "O 97%", "motion": "stretches Y–O"}, {"frequency_cm-1": 435, "symmetry": "B2 (∥ b)", "relative_intensity": 0, "raman_active": true, "kinetic_energy": "O 98%", "motion": "stretches Y–O"}, {"frequency_cm-1": 441, "symmetry": "B3 (∥ a)", "relative_intensity": 5, "raman_active": true, "kinetic_energy": "O 98%", "motion": "stretches Y–O"}, {"frequency_cm-1": 441, "symmetry": "B1 (∥ c)", "relative_intensity": 0, "raman_active": true, "kinetic_energy": "O 99%", "motion": "stretches Y–O"}, {"frequency_cm-1": 447, "symmetry": "B3 (∥ a)", "relative_intensity": 0, "raman_active": true, "kinetic_energy": "O 98%", "motion": "stretches Y–O"}, {"frequency_cm-1": 455, "symmetry": "B2 (∥ b)", "relative_intensity": 0, "raman_active": true, "kinetic_energy": "O 99%", "motion": "stretches Y–O"}, {"frequency_cm-1": 460, "symmetry": "B3 (∥ a)", "relative_intensity": 0, "raman_active": true, "kinetic_energy": "O 98%", "motion": "stretches Y–O"}, {"frequency_cm-1": 470, "symmetry": "B2 (∥ b)", "relative_intensity": 0, "raman_active": true, "kinetic_energy": "O 99%", "motion": "stretches Y–O"}, {"frequency_cm-1": 471, "symmetry": "B1 (∥ c)", "relative_intensity": 0, "raman_active": true, "kinetic_energy": "O 99%", "motion": "stretches Y–O"}, {"frequency_cm-1": 504, "symmetry": "A", "relative_intensity": null, "raman_active": true, "kinetic_energy": "O 95%", "motion": "stretches Y–O"}, {"frequency_cm-1": 516, "symmetry": "B3 (∥ a)", "relative_intensity": 0, "raman_active": true, "kinetic_energy": "O 95%", "motion": "stretches Y–O"}, {"frequency_cm-1": 517, "symmetry": "B1 (∥ c)", "relative_intensity": 0, "raman_active": true, "kinetic_energy": "O 94%", "motion": "stretches Y–O"}, {"frequency_cm-1": 526, "symmetry": "B2 (∥ b)", "relative_intensity": 0, "raman_active": true, "kinetic_energy": "O 95%", "motion": "stretches Y–O"}, {"frequency_cm-1": 547, "symmetry": "B2 (∥ b)", "relative_intensity": 3, "raman_active": true, "kinetic_energy": "O 94%", "motion": "stretches Y–O"}, {"frequency_cm-1": 548, "symmetry": "B3 (∥ a)", "relative_intensity": 8, "raman_active": true, "kinetic_energy": "O 94%", "motion": "stretches Y–O"}, {"frequency_cm-1": 549, "symmetry": "A", "relative_intensity": null, "raman_active": true, "kinetic_energy": "O 100%", "motion": "stretches Y–O"}, {"frequency_cm-1": 550, "symmetry": "B1 (∥ c)", "relative_intensity": 7, "raman_active": true, "kinetic_energy": "O 94%", "motion": "stretches Y–O"}, {"frequency_cm-1": 555, "symmetry": "A", "relative_intensity": null, "raman_active": true, "kinetic_energy": "O 99%", "motion": "stretches Y–O"}, {"frequency_cm-1": 562, "symmetry": "A", "relative_intensity": null, "raman_active": true, "kinetic_energy": "O 99%", "motion": "stretches Y–O"}, {"frequency_cm-1": 574, "symmetry": "A", "relative_intensity": null, "raman_active": true, "kinetic_energy": "O 96%", "motion": "stretches Y–O"}, {"frequency_cm-1": 577, "symmetry": "B2 (∥ b)", "relative_intensity": 0, "raman_active": true, "kinetic_energy": "O 95%", "motion": "stretches Y–O"}, {"frequency_cm-1": 581, "symmetry": "A", "relative_intensity": null, "raman_active": true, "kinetic_energy": "O 96%", "motion": "stretches Y–O"}, {"frequency_cm-1": 583, "symmetry": "B3 (∥ a)", "relative_intensity": 0, "raman_active": true, "kinetic_energy": "O 96%", "motion": "stretches Y–O"}, {"frequency_cm-1": 585, "symmetry": "B1 (∥ c)", "relative_intensity": 0, "raman_active": true, "kinetic_energy": "O 96%", "motion": "stretches Y–O"}]}, "ground_state": {"method": "r²SCAN", "program": "dft", "energy_above_hull_meV_per_atom": 13, "magnetic_order": "none"}, "notes_on_the_results": {"notes": ["The second strongest line, at 349 cm⁻¹, is 80% as strong as the strongest, so a small error could make them change places.", "The Born charges, as means over directions and each element's atoms, are 3.95 for La, 3.66 for Y and −2.47 for O. A line's dipole needn't follow from the mean Born charges, since their principal values run from 2.88 to 4.26 for Y."]}, "run_times": {"this_property": ["r²SCAN DFPT Γ-point phonons, permittivity and Born charges with their ground state (40 atoms, 3×3×3 k-mesh, further k-points of its own for the field's response): 5.1 min on 16 vCPUs (AMD EPYC)."]}}